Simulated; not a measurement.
{"series": "Pairs of Na on a site of Zn with a defect between the sites in wurtzite ZnO, at the charge 0", "what_changes": "the partner", "about": "These values are gathered from the members' own records, and the series may have further members that aren't given here. A pair of members is compared in the methods that have both. The methods disagree on it if two put it in opposite orders, each by more than any stated margin, and it's otherwise too close to tell if one is within that margin. Signs are counted likewise. A percentage is null where the mean size is within the margin. Agreement between methods doesn't show that they're right.", "quantities": [{"quantity": "the relaxation volume, in Å³", "methods_and_checks": ["Plane-wave PAW DFT, from supercells' stresses, with each method on its own lattice. Against measurements, and as a share of their mean size, HSE06 missed the volumes of 12 dopants in Si, Ge, GaAs and diamond by 20% on average, the pressure shifts of 16 levels in Si, Ge, GaAs and InP by 19%, and the traceless dipoles of 6 defects in Si and diamond by 26%, with every clear sign right. Most of those levels' shifts are largely the band's own. No other host was checked, and so no oxide or nitride."], "members": [{"member": "an interstitial H", "HSE06": 9.4, "DD-r²SCAN": 8.9, "r²SCAN": 9.0}, {"member": "an interstitial Li", "HSE06": 9.1, "DD-r²SCAN": 8.7, "r²SCAN": 8.9}], "agreement": {"margin": 0.7, "all methods": {"on_each_member's_sign": {"agree": 2, "disagree": 0}, "on_each_pair's_order": {"agree": 0, "disagree": 0, "too_close_to_tell": 1}}, "DD-r²SCAN against HSE06": {"on_each_member's_sign": {"agree": 2, "disagree": 0}, "on_each_pair's_order": {"agree": 0, "disagree": 0, "too_close_to_tell": 1}, "mean_difference": -0.45, "mean_absolute_difference_as_percent_of_the_mean_size": 4.9, "mean_absolute_difference_in_changes_between_members_as_percent_of_their_mean_size": null}, "r²SCAN against HSE06": {"on_each_member's_sign": {"agree": 2, "disagree": 0}, "on_each_pair's_order": {"agree": 0, "disagree": 0, "too_close_to_tell": 1}, "mean_difference": -0.3, "mean_absolute_difference_as_percent_of_the_mean_size": 3.2, "mean_absolute_difference_in_changes_between_members_as_percent_of_their_mean_size": null}}}]}